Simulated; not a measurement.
{"formula": "CsTaNiS3", "space_group": "P2_1/m", "property": "orbital make-up of the electronic states", "method": {"name": "r²SCAN, with Löwdin's projections of the states", "program": "our DFT code", "known_error": "In our tests on 61 crystals, our DFT code and VASP agreed within 0.05 eV on a centre and 1 point on a share nine times in ten, but another choice of orbitals often changes a share by 10 to 60% of itself, and typically moves a centre by 0.1 eV, or by 0.3 for an early metal's d and 0.7 for a metal's p."}, "notes": ["Our DFT code projects the states on free atoms' orbitals, made orthogonal by Löwdin's method, and our own script averages over energy, so counts and shares are approximate.", "A shell's centre is the mean energy of the middle 80% of its filled states, over all its element's atoms, and its marks are the means around their 10% and 90% points. Its count includes its share of the bonds, so a formally empty shell has one too.", "Energies are from the Fermi level, and states are counted down to −12 eV, or −17 for Cs 5p, Ta 5d and S 3p. A shell may have gaps between its marks, so its centre is a mean and needn't be a level. Weight in a distant band can pull a mark far out, and the centre too.", "Densities of states are of both spins, and are converged to about 5%, except beside narrow peaks and in dips. Those at the Fermi level are averaged over about 0.1 eV, so beside a steep edge they take in its tail.", "The empty d shell of Cs isn't projected on, though those of Ca, Sr and Ba are. So the other atoms' figures take in part of that weight, and can read up to about a fifth higher than they would beside one of those three.", "The rest of the states lies in shells that aren't named, such as most elements' outer s, or in no orbital, as between the atoms. Most metals' empty p shells aren't projected on, so their neighbours' counts and shares take in part of that weight.", "These states are calculated without spin–orbit coupling, which would split Cs 5p and Ta 5d."], "caution": "The crystal's structure or ground state is in some doubt; see the notes after the results.", "values": {"filled_shells": {"Cs 5p": {"electrons_per_atom": 6.0, "centre_eV": -9.92, "lower_mark_eV": -10.7, "upper_mark_eV": -9.1}, "Ni 3d": {"electrons_per_atom": 8.8, "centre_eV": -2.15, "lower_mark_eV": -4.7, "upper_mark_eV": -0.9}, "Ta 5d": {"electrons_per_atom": 3.8, "centre_eV": null, "lower_mark_eV": null, "upper_mark_eV": -1.1}, "S 3p": {"electrons_per_atom": 4.7, "centre_eV": -4.47, "lower_mark_eV": -6.3, "upper_mark_eV": -1.9}}, "states_at_the_fermi_level_per_eV_per_atom": 0.081, "mean_states_per_eV_per_atom_in_ranges_from_the_fermi_level": {"−1.5 to 0 eV": 0.42, "−0.3 to 0 eV": 0.1, "0 to 0.3 eV": 0.22, "0 to 1.5 eV": 0.43}, "shares_at_the_fermi_level_percent": {"Ni 3d": 44, "Ta 5d": 27, "S 3p": 24, "the rest": 4}, "states_at_the_fermi_level_per_eV_per_atom_of_its_element": {"Ni 3d": 0.22, "Ta 5d": 0.13, "S 3p": 0.04}}, "structure": {"cell": {"a": 8.907, "b": 3.589, "c": 9.533, "beta": 116.98}, "sites": [["Cs", "2e", 0.0176, 0.25, 0.2652], ["Ni", "2e", 0.522, 0.25, 0.6126], ["Ta", "2e", 0.4709, 0.25, 0.1729], ["S", "2e", 0.3485, 0.25, 0.8672], ["S", "2e", 0.6511, 0.25, 0.447], ["S", "2e", 0.732, 0.25, 0.8565]], "relaxed_in": "r²SCAN", "starting_structure": "a guess, made by putting other elements into another crystal's structure, and relaxing or resizing it with learned potentials"}, "ground_state": {"method": "r²SCAN", "program": "our DFT code", "energy_above_hull_meV_per_atom": 15, "magnetic_order": "none"}, "notes_on_the_results": {"notes": ["Part of Ta 5d lies far down, among the s bands, which pull its lower mark down to −10.5 eV, and can pull its centre too, which comes out at −4.28 eV, so neither is given as a value.", "Within 1.5 eV of the Fermi level the density of states, per eV and atom and averaged over about 0.1 eV, is highest (1.07) at the upper end of that range. Within 1.5 eV of the Fermi level it is lowest (0.061) at −0.05 eV.", "The remaining notes are on the crystal's structure and ground state.", "The ground state's bands, in r²SCAN, touch or overlap only slightly, and that functional can close a real gap."]}, "run_times": {"this_property": ["Our DFT code, r²SCAN single point with density of states (12 atoms, 250 k-points, 1,296-point k-mesh for the density of states): 84 s on 16 vCPUs (Intel Xeon)."]}}